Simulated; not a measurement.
{"series": "Paramagnetic defects on a site of La in hexagonal La₂O₃, at the charge -2", "what_changes": "what is there (a small v is a vacancy)", "about": "These values are gathered from the members' own records, and the series may have further members that aren't given here. A pair of members is compared in the methods that have both. The methods disagree on it if two put it in opposite orders, each by more than any stated margin, and it's otherwise too close to tell if one is within that margin. Signs are counted likewise. A percentage is null where the mean size is within the margin. Agreement between methods doesn't show that they're right.", "quantities": [{"quantity": "the principal hyperfine coupling of ¹³⁹La, for the shell and along the axis where it's largest in HSE06, in MHz", "methods_and_checks": ["These are calculated by DFT in VASP, in HSE06, a dielectric-dependent PBE0, r²SCAN and PBEsol, all at HSE06's static structure, with no spin–orbit coupling. Even in the hybrids, a small isotropic part can be off by tens of per cent or more for that reason, as each record's tests on radicals show. Each cell has one k-point. For the same spin density a coupling goes as 1/S. Against measured couplings, HSE06's median error in size was 7% for nuclei other than transition-metal guests' own, which passed our check, and 39% for those, which missed it: d³ and d⁵ ions were too small, and the d⁷ and d⁸ ions of Co, Ni and Cu too large."], "members": [{"member": "Co_La, S = 1", "HSE06": 5.96, "DD-PBE0": 6.25, "r²SCAN": 7.98, "PBEsol": 11.0}, {"member": "Cr_La, S = 5/2", "note": "another state is close; never the lowest charge", "HSE06": 3.5, "DD-PBE0": 3.5, "r²SCAN": 2.84, "PBEsol": 4.45}, {"member": "Ge_La, S = 1/2", "note": "never the lowest charge", "HSE06": 21.7, "DD-PBE0": 21.8, "r²SCAN": 23.9, "PBEsol": 26.8}, {"member": "Ni_La, S = 1/2", "note": "the PAW file's error in its metal's a is large", "HSE06": 17.0, "DD-PBE0": 17.7, "r²SCAN": 23.2, "PBEsol": 29.3}, {"member": "Sn_La, S = 1/2", "note": "never the lowest charge", "HSE06": 32.9, "DD-PBE0": 33.3, "r²SCAN": 36.1, "PBEsol": 39.9}, {"member": "V_La, S = 2", "HSE06": 11.5, "DD-PBE0": 11.4, "r²SCAN": 13.1, "PBEsol": 12.2}, {"member": "Zn_La, S = 1/2", "note": "never the lowest charge", "HSE06": 44.0, "DD-PBE0": 44.0, "r²SCAN": 39.0, "PBEsol": 45.1}, {"member": "v_La, S = 1/2", "note": "never the lowest charge; perhaps not the lowest state", "HSE06": 59.8, "DD-PBE0": 61.5, "r²SCAN": 75.6, "PBEsol": 62.9}], "agreement": {"margin": 1.0, "all methods": {"on_each_member's_sign": {"agree": 8, "disagree": 0}, "on_each_pair's_order": {"agree": 27, "disagree": 1}}, "DD-PBE0 against HSE06": {"on_each_member's_sign": {"agree": 8, "disagree": 0}, "on_each_pair's_order": {"agree": 28, "disagree": 0}, "mean_difference": 0.386, "mean_absolute_difference_as_percent_of_the_mean_size": 1.7, "mean_absolute_difference_in_changes_between_members_as_percent_of_their_mean_size": 2.7}, "r²SCAN against HSE06": {"on_each_member's_sign": {"agree": 8, "disagree": 0}, "on_each_pair's_order": {"agree": 27, "disagree": 0, "too_close_to_tell": 1}, "mean_difference": 3.17, "mean_absolute_difference_as_percent_of_the_mean_size": 18.7, "mean_absolute_difference_in_changes_between_members_as_percent_of_their_mean_size": 28.3}, "PBEsol against HSE06": {"on_each_member's_sign": {"agree": 8, "disagree": 0}, "on_each_pair's_order": {"agree": 27, "disagree": 1}, "mean_difference": 4.41, "mean_absolute_difference_as_percent_of_the_mean_size": 18.0, "mean_absolute_difference_in_changes_between_members_as_percent_of_their_mean_size": 19.2}}}, {"quantity": "the principal hyperfine coupling of ¹⁷O, for the shell and along the axis where it's largest in HSE06, in MHz", "methods_and_checks": ["These are calculated by DFT in VASP, in HSE06, a dielectric-dependent PBE0, r²SCAN and PBEsol, all at HSE06's static structure, with no spin–orbit coupling. Even in the hybrids, a small isotropic part can be off by tens of per cent or more for that reason, as each record's tests on radicals show. Each cell has one k-point. For the same spin density a coupling goes as 1/S. Against measured couplings, HSE06's median error in size was 7% for nuclei other than transition-metal guests' own, which passed our check, and 39% for those, which missed it: d³ and d⁵ ions were too small, and the d⁷ and d⁸ ions of Co, Ni and Cu too large."], "members": [{"member": "Co_La, S = 1", "HSE06": -18.6, "DD-PBE0": -18.9, "r²SCAN": -21.6, "PBEsol": -24.0}, {"member": "Cr_La, S = 5/2", "note": "another state is close; never the lowest charge", "HSE06": -8.23, "DD-PBE0": -8.24, "r²SCAN": -9.1, "PBEsol": -7.67}, {"member": "Ge_La, S = 1/2", "note": "never the lowest charge", "HSE06": -27.8, "DD-PBE0": -27.3, "r²SCAN": -34.0, "PBEsol": -21.6}, {"member": "Ni_La, S = 1/2", "note": "the PAW file's error in its metal's a is large", "HSE06": -44.6, "DD-PBE0": -45.3, "r²SCAN": -54.1, "PBEsol": -57.3}, {"member": "Sn_La, S = 1/2", "note": "never the lowest charge", "HSE06": -40.1, "DD-PBE0": -39.5, "r²SCAN": -43.0, "PBEsol": -32.0}, {"member": "V_La, S = 2", "HSE06": 2.84, "DD-PBE0": 2.81, "r²SCAN": 1.09, "PBEsol": 3.56}, {"member": "Zn_La, S = 1/2", "note": "never the lowest charge", "HSE06": -67.3, "DD-PBE0": -67.8, "r²SCAN": -67.3, "PBEsol": -66.9}, {"member": "v_La, S = 1/2", "note": "never the lowest charge; perhaps not the lowest state", "HSE06": -259.0, "DD-PBE0": -253.0, "r²SCAN": -273.0, "PBEsol": -184.0}], "agreement": {"margin": 1.0, "all methods": {"on_each_member's_sign": {"agree": 8, "disagree": 0}, "on_each_pair's_order": {"agree": 27, "disagree": 1}}, "DD-PBE0 against HSE06": {"on_each_member's_sign": {"agree": 8, "disagree": 0}, "on_each_pair's_order": {"agree": 28, "disagree": 0}, "mean_difference": 0.695, "mean_absolute_difference_as_percent_of_the_mean_size": 1.8, "mean_absolute_difference_in_changes_between_members_as_percent_of_their_mean_size": 2.5}, "r²SCAN against HSE06": {"on_each_member's_sign": {"agree": 8, "disagree": 0}, "on_each_pair's_order": {"agree": 28, "disagree": 0}, "mean_difference": -4.78, "mean_absolute_difference_as_percent_of_the_mean_size": 8.2, "mean_absolute_difference_in_changes_between_members_as_percent_of_their_mean_size": 7.0}, "PBEsol against HSE06": {"on_each_member's_sign": {"agree": 8, "disagree": 0}, "on_each_pair's_order": {"agree": 27, "disagree": 1}, "mean_difference": 9.11, "mean_absolute_difference_as_percent_of_the_mean_size": 23.3, "mean_absolute_difference_in_changes_between_members_as_percent_of_their_mean_size": 31.5}}}]}